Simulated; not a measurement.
{"reaction": "SiCl4 + SiH2 → SiH2ClSiCl3", "what": "Insertion in the gas: SiH2 inserts into the Si–Cl bond.", "about": "One reaction of two uncharged molecules in the gas. The first is a precursor for atomic layer or chemical vapour deposition, a fragment of one or the product of its earlier exchanges, and the other a co-reactant, etchant, by-product or radical that it may meet. Such reactions run where doses overlap, and are only analogues of those on a surface. The reaction was listed by rule, so the same pair may react faster in another way, and its molecules may never have been made. Each is taken as a monomer, though some, such as BH3 and many of Al's, dimerise. Formulas show which atoms are joined, and no multiple bonds.", "method": {"program": "PySCF 2.15.1, in Gaussian basis sets with density fitting. Elements beyond Kr have scalar-relativistic core potentials, and lighter ones no relativity.", "search": "The learned potential OrbMol-v2 searched each molecule's shapes, conformers and spins. It sought the path from random guesses with the bonds half made, and by drawing the free molecules together, and followed each saddle down on both sides. Isomers of one complex are taken to interconvert freely.", "structures": "The lowest few forms of each molecule and the lowest path's saddles were relaxed in ωB97X-D3(BJ), in def2-TZVP with def2-SVP on C and H. So were that path's intermediates, and the reactants' complex and the deepest one where the potential binds them by over 34 kJ/mol, in one whole spin. That functional also gave the harmonic vibrations (by finite differences), the dipoles, the Mayer bond orders and the Hirshfeld charges, whose free atoms are spherical, spin-restricted Hartree–Fock ones.", "energies": "Single points on those structures in def2-TZVPD, with no counterpoise correction. ωB97M-V is the main method, and each molecule has the spin that is lowest in it. Open shells are unrestricted, and so is a singlet saddle, pair's complex or molecule with a partly filled d shell, where ωB97X-D3(BJ) finds that lower. Those states were tested for stability only in that functional, from which the others start. The d⁰ molecules of Cr, Ru and Os were tested too, unless a doubt says otherwise, but are taken as open shells only where all four functionals prefer that by 8 kJ/mol or more, since exact exchange favours it. Other singlet molecules are restricted and untested. r²SCAN has no exact exchange, and usually puts barriers too low. Spin–orbit coupling is left out, but for the levels of free O, OH and halogen atoms, which are from separate first-order PBE0 runs in our DFT code.", "CCSD(T)": "On restricted Hartree–Fock orbitals with a frozen core, in def2-TZVPP, plus MP2's change on going to def2-QZVPP. It isn't extrapolated to a complete basis. Transition metals' outer s and p shells, and the d shells of Ga to Br and In to I, are correlated in these valence bases with no counterpoise correction, which overbinds their saddles and complexes (by up to 26 kJ/mol, or 39%, in a few tests in MP2).", "thermal_terms": "Ideal gases at 1 bar, of rigid rotors with unscaled harmonic vibrations, each in one conformer. The entropy of modes under about 100 cm⁻¹ is damped by Grimme's formula. All the methods share these terms.", "rates": "Transition-state theory from the free reactants over each saddle, with Eckart's tunnelling. That is in series with their meeting, as hard spheres 5 Å across, and with the products' parting, by detailed balance with such a meeting (or for a single product, with its falling apart at kT/h). They're forward rates, in the limit of high pressure, with any complex in a steady state. An error of 10 kJ/mol changes one eightfold at 300 °C. The shared entropies' error can be tenfold too, and isn't in the spread."}, "known_errors": ["Against measurements on small molecules, ωB97M-V missed three of our five marks. Its reaction enthalpies are off by 7 kJ/mol on average (8%) in 27 cases with no transition metal, which passed, and by 20 (24%) in 14 with one, which missed. Its 16 rates of abstraction are off threefold on average, which passed. Its 12 other rates are off twentyfold, and their changes between like cases by 106%, which missed. The worst are its only two of transition metals: Ti(NMe2)4 with NH3 is ten million times too slow, for no known reason, and Fe(CO)4 with H2, which changes spin, 20,000 times too fast. Its 20 activation energies are off by 7 kJ/mol (42%), which missed. In that order CCSD(T), which lacks that Ti case, is off by 6%, 16%, elevenfold, eightfold and 21%. Four more cases have no calculated rate. Nearly all the rates are of silanes and germanes, and none is of Mo, W, Ru, Rh or Ir, nor of an exchange between centres, a silylation, an addition to an oxo or a transfer of O.", "In 47 random cases with a rate, most of them small, a separate search from other random starts gave one over ten times higher in 1 (2%), by 300,000 times, and over ten times lower in 2.", "DFT refines only the potential's lowest saddle for a stage, unless that fails. "], "molecules": {"SiCl4": {"spin": "singlet", "reacting_bonds": ["Si–Cl 2.02 Å, order 1.25"], "charges_e": ["Si +0.34"], "dipole_D": 0.01, "symmetry_number": 12}, "SiH2": {"spin": "singlet", "dipole_D": 0.27, "symmetry_number": 2}, "SiH2ClSiCl3": {"spin": "singlet", "reacting_bonds": ["Si–Si 2.32 Å, order 0.91", "Si–Cl 2.05 Å, order 1.15"], "charges_e": ["Si +0.25", "Si +0.25"], "dipole_D": 1.32, "symmetry_number": 1}}, "the_parted_bond_in_the_product": "Si–Cl 3.51 Å, order 0.02", "reaction_enthalpy_at_298_K_kJ_mol": {"ωB97M-V": -216.0, "PW6B95-D3(BJ)": -232.4, "PBE0-D3(BJ)": -246.1, "r²SCAN-D4": -247.3, "CCSD(T)": -220.7, "range": "31.3 kJ/mol, 13% of their mean size", "signs": "agree"}, "of_which_zero_point_kJ_mol": 16.0, "reaction_entropy_at_298_K_J_mol_K": -133.2, "ωB97M-V_reaction_free_energy_at_1_bar_kJ_mol": {"100 °C": -165.5, "200 °C": -151.0, "300 °C": -136.5, "400 °C": -122.0}, "paths": [{"whole_spin": "singlet", "tries": 192, "path": "The lowest found. A lower one may exist.", "stages": [{"saddle_between": "the reactants' complex and the product, by descents in DFT", "imaginary_mode_cm-1": "133i", "enthalpy_over_the_free_reactants_at_298_K_kJ_mol": {"ωB97M-V": -5.1, "PW6B95-D3(BJ)": -19.7, "PBE0-D3(BJ)": -26.2, "r²SCAN-D4": -24.1, "CCSD(T)": 3.6, "range": "29.8 kJ/mol, 189% of their mean size", "signs": "differ"}, "of_which_zero_point_kJ_mol": 9.4, "entropy_at_298_K_J_mol_K": -143.7, "parting": ["Si–Cl 2.11 Å, order 0.96"], "forming": ["Si–Si 2.80 Å, order 0.37", "Si–Cl 2.45 Å, order 0.47"], "charge_on_the_first_reactants_atoms_e": 0.08, "structure_Å": "Cl 0.00 0.00 0.00; Si 1.39 0.46 -1.39; Cl 2.87 -0.87 -1.74; Cl 2.39 2.04 -0.54; Cl 0.65 1.45 -3.10; Si -0.17 -0.85 -3.31; H -1.58 -0.39 -3.56; H 0.32 -0.97 -4.73"}]}], "rates": {"°C": [100, 200, 300, 400], "log10_rate_constant_cm3_per_molecule_and_s": {"ωB97M-V": [-13.2, -13.2, -13.2, -13.2], "PW6B95-D3(BJ)": [-11.2, -11.6, -11.9, -12.0], "PBE0-D3(BJ)": [-10.3, -10.9, -11.3, -11.5], "r²SCAN-D4": [-10.6, -11.1, -11.5, -11.7], "CCSD(T)": [-14.5, -14.2, -14.0, -13.8], "range": [4.2, 3.3, 2.7, 2.3]}, "ωB97M-V_log10_chance_per_collision": [-3.9, -3.9, -3.9, -3.9], "ωB97M-V_limited_at_300_°C_by": "a saddle", "ωB97M-V_tunnelling_factor_at_the_highest_saddle": [1.0, 1.0, 1.0, 1.0]}, "doubts": ["A single product has to lose its energy in collisions, so at a reactor's low pressure the rate can be far lower, or the product may fall apart in another way.", "Some of these results are doubtful; see the notes after them."], "notes_on_the_results": {"doubts": ["Its highest saddle lies below the free reactants in electronic energy, where transition-state theory overstates the rate. No barrier was sought on the way into the complex before it."]}, "run_times": ["search over shapes, conformers and spins, with the learned potential OrbMol-v2, 3 runs (3 to 8 atoms): 10 to 13 s each on 4 vCPUs (AMD EPYC, Intel Xeon).", "ωB97X-D3(BJ) relaxations and vibrations, and single points in four functionals, in PySCF, 2 runs (5 to 8 atoms): 105 to 303 s each on 8 vCPUs (AMD EPYC).", "ωB97X-D3(BJ) relaxations and vibrations, and single points in four functionals, in PySCF (3 atoms): 13 s on 4 vCPUs (AMD EPYC).", "search for a reaction's path, with the learned potential OrbMol-v2, 2 runs (8 atoms): 158 to 277 s each on 16 vCPUs (AMD EPYC).", "ωB97X-D3(BJ) saddle search and vibrations, and single points in four functionals, in PySCF (8 atoms): 972 s on 8 vCPUs (AMD EPYC).", "CCSD(T) in a triple-zeta basis, and MP2 in that and a quadruple-zeta one, in PySCF, 3 runs (5 to 8 atoms): 164 to 691 s each on 8 vCPUs (AMD EPYC).", "CCSD(T) in a triple-zeta basis, and MP2 in that and a quadruple-zeta one, in PySCF (3 atoms): 7 s on 4 vCPUs (AMD EPYC)."]}